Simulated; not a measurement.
{"formula": "RaZn2Si2O7", "space_group": "Cmcm", "property": "band gap", "method": {"name": "HSE06, without phonons or spin–orbit coupling, but for the values that name the coupling", "program": "dft", "known_error": "In our tests on crystals other than halides to which it gave 4 to 6 eV, HSE06 missed 14 measured band gaps by 0.4 eV on average, nearly always too narrow, and 28 edges of absorption by as much, either way."}, "notes": ["The change that spin–orbit coupling makes to the gap is from HSE06 made self-consistent with it.", "Coordinates of k are in the reciprocal axes of the conventional cell.", "The remaining notes are on the crystal's structure and ground state.", "Nearly all the compounds of Ra from which the hull is built are copies of like elements' compounds, so a missing competing phase is likelier than usual."], "structure": {"cell": {"a": 13, "b": 7.815, "c": 6.762}, "sites": [["Ra", "4c", 0, 0.2595, 0.25], ["Zn", "8e", 0.2291, 0, 0], ["Si", "8g", 0.1194, 0.7064, 0.25], ["O", "4c", 0, 0.6255, 0.25], ["O", "8g", 0.1919, 0.5337, 0.25], ["O", "16h", 0.1343, 0.1873, 0.549]], "relaxed_in": "r²SCAN", "starting_structure": "a guess, made by putting other elements into another crystal's structure, with its cell estimated from like compounds, by learned potentials and a fit to DFT's volumes"}, "values": {"band_gap_eV": 5.0, "gap_type": "indirect", "valence_top_at": "zone-boundary point k = (1, 0, 0)", "conduction_bottom_at": "Γ", "least_direct_gap_eV": 5.21, "least_direct_gap_at": "Γ", "band_gap_with_spin_orbit_eV": 4.99, "least_direct_gap_with_spin_orbit_eV": 5.21}, "ground_state": {"method": "r²SCAN", "program": "dft", "energy_above_hull_meV_per_atom": 0, "band_gap_eV": 3.78, "band_gap_with_spin_orbit_eV": 3.77, "magnetic_order": "none"}, "run_times": {"this_property": ["HSE06 single point with band energies, 2 runs (24 atoms, 3×3×3 k-mesh): 20 s (bands at 1 k-point) and 38 s (bands at 5 k-points) on 32 vCPUs (Intel Xeon).", "HSE06+SOC single point with band energies (24 atoms, 3×3×3 k-mesh, bands at 1 k-point): 26 min on 16 vCPUs (Intel Xeon).", "Together these used 7.4 vCPU-hours."]}}